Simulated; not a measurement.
{"formula": "Li3Si9B36C", "space_group": "R3m", "property": "orbital make-up of the electronic states", "method": {"name": "r²SCAN, with Löwdin's projections of the states", "program": "our DFT code", "known_error": "In our tests on 61 crystals, our DFT code and VASP agreed within 0.05 eV on a centre and 1 point on a share nine times in ten, but another choice of orbitals often changes a share by 10 to 60% of itself, and typically moves a centre by 0.1 eV, or by 0.3 for an early metal's d and 0.7 for a metal's p."}, "notes": ["Our DFT code projects the states on free atoms' orbitals, made orthogonal by Löwdin's method, and our own script averages over energy, so counts and shares are approximate.", "A shell's centre is the mean energy of the middle 80% of its filled states, over all its element's atoms, and its marks are the means around their 10% and 90% points. Its count includes its share of the bonds, so a formally empty shell has one too.", "Energies are from the Fermi level, and states are counted down to −17 eV. A shell may have gaps between its marks, so its centre is a mean and needn't be a level. Weight in a distant band can pull a mark far out, and the centre too.", "Densities of states are of both spins, and are converged to about 5%, except beside narrow peaks and in dips. Those at the Fermi level are averaged over about 0.1 eV, so beside a steep edge they take in its tail.", "The rest of the states lies in shells that aren't named, such as most elements' outer s, or in no orbital, as between the atoms. Most metals' empty p shells aren't projected on, so their neighbours' counts and shares take in part of that weight."], "values": {"filled_shells": {"Si 3p": {"electrons_per_atom": 2.6, "centre_eV": -2.71, "lower_mark_eV": -7.7, "upper_mark_eV": -0.4}, "B 2p": {"electrons_per_atom": 2.4, "centre_eV": null, "lower_mark_eV": null, "upper_mark_eV": -1.0}, "C 2p": {"electrons_per_atom": 3.5, "centre_eV": -3.57, "lower_mark_eV": -7.8, "upper_mark_eV": -1.0}}, "states_at_the_fermi_level_per_eV_per_atom": 0.27, "mean_states_per_eV_per_atom_in_ranges_from_the_fermi_level": {"−1.5 to 0 eV": 0.33, "−0.3 to 0 eV": 0.26, "0 to 0.3 eV": 0.2, "0 to 1.5 eV": 0.041}, "shares_at_the_fermi_level_percent": {"B 2p": 52, "Si 3p": 40, "C 2p": 3, "the rest": 6}, "states_at_the_fermi_level_per_eV_per_atom_of_its_element": {"Si 3p": 0.59, "B 2p": 0.19, "C 2p": 0.39}}, "structure": {"cell": {"a": 10.062, "c": 16.439}, "sites": [["Li", "9b", 0.16, 0.84, 0], ["Si", "3a", 0, 0, 0.1115], ["Si", "3a", 0, 0, 0.2529], ["Si", "3a", 0, 0, 0.6369], ["Si", "9b", 0.132, 0.868, 0.2878], ["Si", "9b", 0.2019, 0.7981, 0.7399], ["B", "9b", 0.098, 0.902, 0.5765], ["B", "9b", 0.147, 0.853, 0.4106], ["B", "9b", 0.1906, 0.8094, 0.6161], ["B", "9b", 0.2461, 0.7539, 0.4504], ["B", "18c", 0.0038, 0.1767, 0.8793], ["B", "18c", 0.0078, 0.3041, 0.5638], ["B", "18c", 0.0425, 0.3693, 0.4621], ["B", "18c", 0.1572, 0.4878, 0.1482], ["C", "3a", 0, 0, 0.7469]], "relaxed_in": "r²SCAN", "starting_structure": "a guess, made by putting other elements into another crystal's structure, and relaxing or resizing it with learned potentials"}, "ground_state": {"method": "r²SCAN", "program": "our DFT code", "energy_above_hull_meV_per_atom": 24, "magnetic_order": "none"}, "notes_on_the_results": {"notes": ["Part of B 2p lies far down, among the s bands, which pull its lower mark down to −10.8 eV, and can pull its centre too, which comes out at −4.55 eV, so neither is given as a value.", "Within 1.5 eV of the Fermi level the density of states, per eV and atom and averaged over about 0.1 eV, is highest (0.41) at −0.60 eV. Within 1.5 eV of the Fermi level it is lowest (0.000) at the upper end of that range.", "The remaining notes are on the crystal's structure and ground state.", "The ground state's Fermi level lies about 0.3 eV below a gap of about 2.5 eV, with 3 holes between them for every 49 atoms."]}, "run_times": {"this_property": ["Our DFT code, r²SCAN single point with density of states (49 atoms, 5×5×5 k-mesh, 9×9×9 k-mesh for the density of states): 3.4 min on 16 vCPUs (Intel Xeon)."]}}